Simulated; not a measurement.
{"subject": "Diffusion of Bi along the coincidence interface of Rh(111) with Al-terminated α-Al2O3(0001)", "series": ["Solutes and the host's own atoms diffusing along the coincidence interface of Rh(111) with Al-terminated α-Al2O3(0001), in which the moving element changes", "Diffusion of Bi along interfaces of Rh (fcc), in which the liner or cap changes"], "method": "Plane-wave PAW r²SCAN, at a cutoff of 540 eV, with no spin–orbit coupling, zero-point energy, tunnelling or entropy. The periodic cell has 164 sites and one defect, 9.3 Å from its images. Its size is fixed, as are the atoms at its second interface, 15.2 Å away through the Rh and 9.7 Å on the other side. The perfect crystal's cell has 108 sites, and meshes that are about as dense. A learned potential proposed the defect's forms and the hops between them, some of several atoms at once, from 4.5 Å into the Rh, where heights are negative, to 1.0 Å beyond the interface. The guest wasn't tried on the sites of the Al2O3 or inside that, where it may lie lower. An optimiser of ours then relaxed on r²SCAN's forces the forms that might be lowest, and the forms and saddles of the lowest routes, aiming at 0.03 eV/Å, on 6 k-points and with a Gaussian smearing of 0.25 eV. Those runs had no spin. It passed by those of the host's hops that the potential, corrected by the case's DFT results, put about 0.3 eV or more under their route's top. Hops in which atoms pass from site to site in a ring round the cell were left out. Each relaxed hop was traced from end to end, in steps that move no atom by more than about 1 Å, so a short one may have no points but its ends and its top. No frequencies were calculated. Each energy is a single point on 33 k-points, with a search for lower electronic states, extrapolated from a smearing of 0.15 eV. There the program solves a few k-points and interpolates to the rest, and the search's trials take a coarser mesh. The other methods are such single points on r²SCAN's deciding structures, on 33 k-points, scaled to their own volume of Rh: PBEsol (510 eV, lengths × 0.9943) and RPBE (510 eV, lengths × 1.0142). Lengths, charges and moments are r²SCAN's. A route is a chain of hops that carries Bi on without end, at least partly along the named direction, and its migration barrier is its highest point over that defect's lowest form. A guest and its vacancy or extra atom travel together, within about half the cell's width, so routes on which they part are left out. Each activation energy counts from the lowest state in its own cell, so where the interface binds the mover it can have a higher one than the crystal and still carry more. An activation energy adds the cost of forming that defect from the lowest state of Bi in the same cell, with the host's atoms taken from or given to the perfect crystal.", "known_errors": "In random cases without a gap, a second search, twice as hard and on another potential, changed the easiest direction's value by 0.03 eV on average (2% of the mean value), and by over 0.1 eV in 4 of 32, and the other direction's by 0.02 eV on average (1% of the mean value), and by over 0.1 eV in 3 of 32. In tests, mostly of metals' grain boundaries, a new search in a cell of about twice the area changed the easiest direction's value by 0.15 eV on average (8% of the mean value), and by over 0.1 eV in 7 of 12, and the other direction's by 0.13 eV on average (6% of the mean value), and by over 0.1 eV in 3 of 11. One ordered boundary or interface at 0 K isn't a real one, which is more disordered and has many routes.", "lab_check": "This sort missed its lab check, of activation energies along wires' interfaces. Differences between liners or caps were off by 0.39 eV, or 128% of their measured size. Real liners and caps are often amorphous, and ours are crystals.", "clean_interface": {"method": "r²SCAN", "surface_cells_of_wire_and_partner": [3, 1], "angle_between_their_shortest_lattice_vectors_deg": 30.0, "wire_strain_percent": 0, "partner_principal_strains_percent": [-2.2, -2.2], "wire_thickness_A": 15.2, "partner_thickness_A": 9.7, "wire_atoms_in_a_full_layer": 12, "wire_atoms_added_at_the_interface": 0, "wires_outer_layers": [{"atoms": 12, "spacing_from_the_partners_first_layer_A": 1.94}], "pairs_across_the_interface": {"Rh-Al": {"shortest_A": 2.54, "within_3.16_A": {"pairs_per_nm2": 16.0, "mean_A": 2.54}}, "Rh-O": {"shortest_A": 2.33, "within_2.5_A": {"pairs_per_nm2": 16.0, "mean_A": 2.33}}}, "work_of_separation_J_m2": 1.43, "work_of_parting_one_layer_within_the_wire_J_m2": 4.7, "found_by": "learned potentials' searches over translations and the number of the wire's atoms, with the lowest forms relaxed in r²SCAN. The orientation and termination were chosen, and the interface was kept sharp.", "works_between_the_materials": "They're of this form in a slab with the oxide's far face bare, since a second interface raises them."}, "in_the_perfect_crystal": [{"defect": "Bi on a site", "searched": {"PET-MAD": {"starts": 5, "forms": 1}, "r²SCAN": {"forms": 1}}, "forms": [{"form": "A", "Bi": {"neighbours_A": {"Rh": [2.76, 2.76, 2.76, 2.76, 2.76, 2.76, 2.76, 2.76, 2.76, 2.76, 2.76, 2.76]}, "next_atom_beyond_those_A": 3.8, "Voronoi_volume_A3": 14.8, "from_the_nearest_Rh_site_A": 0.0, "Bader_charge_e": 0.69}, "over_the_lowest_form_eV": {"r²SCAN": 0.0}}], "lowest_form_over_the_lowest_state_of_Bi_here_eV": {"r²SCAN": 0.0, "PBEsol": 0.0, "RPBE": 0.0}}, {"defect": "Bi in place of Rh, with one Rh vacancy", "searched": {"PET-MAD": {"starts": 20, "forms": 4, "paths": 8}, "r²SCAN": {"forms": 2, "paths": 2}}, "forms": [{"form": "A", "Bi": {"neighbours_A": {"Rh": [2.68, 2.68, 2.68, 2.68, 2.76, 2.76, 2.84, 2.84, 2.84, 2.84, 2.91]}, "next_atom_beyond_those_A": 3.63, "Voronoi_volume_A3": 16.4, "from_the_nearest_Rh_site_A": 0.2, "Bader_charge_e": 0.67}, "emptiest_Rh_site_before_it_was_emptied": {"neighbours_A": {"Rh": [2.69, 2.69, 2.69, 2.69, 2.69, 2.69, 2.69, 2.69, 2.69, 2.69, 2.69, 2.69]}, "next_atom_beyond_those_A": 3.8, "Voronoi_volume_A3": 13.7}, "nearest_atom_to_that_site_now_A": 2.48, "Bi_to_that_A": 2.48, "over_the_lowest_form_eV": {"r²SCAN": 0.0}}, {"form": "B", "Bi": {"neighbours_A": {"Rh": [2.75, 2.75, 2.75, 2.75, 2.75, 2.76, 2.76, 2.77, 2.77, 2.77, 2.78, 2.78]}, "next_atom_beyond_those_A": 3.79, "Voronoi_volume_A3": 14.9, "from_the_nearest_Rh_site_A": 0.01, "Bader_charge_e": 0.67}, "emptiest_Rh_site_before_it_was_emptied": {"neighbours_A": {"Rh": [2.69, 2.69, 2.69, 2.69, 2.69, 2.69, 2.69, 2.69, 2.69, 2.69, 2.69, 2.69]}, "next_atom_beyond_those_A": 3.8, "Voronoi_volume_A3": 13.7}, "nearest_atom_to_that_site_now_A": 2.59, "Bi_to_that_A": 4.64, "over_the_lowest_form_eV": {"r²SCAN": 0.57}}], "lowest_form_over_the_lowest_state_of_Bi_here_eV": {"r²SCAN": 1.2, "PBEsol": 1.4, "RPBE": 1.12}, "main_hops": [{"hop": 1, "between_forms": ["A", "A"], "atoms_that_move_A": [["Bi", 2.28]], "Bi_at_the_top": {"neighbours_A": {"Rh": [2.52, 2.52, 2.52, 2.52]}, "next_atom_beyond_those_A": 3.0, "Voronoi_volume_A3": 18.2, "Bader_charge_e": 0.77}, "top_over_its_two_ends_eV": {"r²SCAN": [0.74, 0.74]}, "top_over_the_lowest_form_eV": {"r²SCAN": 0.74}}, {"hop": 2, "between_forms": ["A", "B"], "atoms_that_move_A": [["Rh", 2.56]], "Rh_at_the_top": {"neighbours_A": {"Rh": [2.45, 2.46, 2.47, 2.49]}, "next_atom_beyond_those_A": 2.84, "Voronoi_volume_A3": 17.2, "Bader_charge_e": 0.05}, "top_over_its_two_ends_eV": {"r²SCAN": [1.98, 1.41]}, "top_over_the_lowest_form_eV": {"r²SCAN": 1.98}}], "lowest_route_in_any_direction": {"hops_in_a_repeat": 7, "repeat_A": 2.69, "highest_hop": 2, "migration_barrier_eV": {"r²SCAN": 1.98, "PBEsol": 2.11, "RPBE": 1.82}}}, {"defect": "Bi as an interstitial, or on a site beside an interstitial Rh atom", "not_calculated": "The learned potential put this defect's forms, and any routes that it found, over 1 eV above another's."}], "at_the_interface": [{"defect": "Bi on a site", "searched": {"PET-MAD": {"starts": 20, "forms": 4}, "r²SCAN": {"forms": 1}}, "forms": [{"form": "A", "Bi": {"height_A": -0.83, "neighbours_A": {"O": [2.31], "Rh": [2.7, 2.71, 2.73, 2.73, 2.75, 2.76, 2.84, 2.87, 2.87]}, "next_atom_beyond_those_A": 3.33, "Voronoi_volume_A3": 15.2, "from_the_nearest_Rh_site_A": 0.16, "moment_muB": -0.0}, "host_atoms_well_off_their_sites": 1, "over_the_lowest_form_eV": {"r²SCAN": 0.0}}]}, {"defect": "Bi in place of Rh, with one Rh vacancy", "searched": {"PET-MAD": {"starts": 82, "forms": 56, "paths": 124}, "r²SCAN": {"forms": 7, "paths": 6, "further_tops_looked_at": 2}}, "forms": [{"form": "A", "Bi": {"height_A": -0.84, "neighbours_A": {"O": [2.32], "Rh": [2.64, 2.66, 2.79, 2.82, 2.82, 2.83, 2.84, 2.94]}, "next_atom_beyond_those_A": 3.25, "Voronoi_volume_A3": 16.5, "from_the_nearest_Rh_site_A": 0.28, "Bader_charge_e": 0.87, "moment_muB": -0.0}, "emptiest_Rh_site_before_it_was_emptied": {"height_A": -0.97, "neighbours_A": {"O": [2.33], "Al": [2.54], "Rh": [2.61, 2.61, 2.62, 2.62, 2.66, 2.67, 2.71, 2.84, 2.84]}, "next_atom_beyond_those_A": 3.47, "Voronoi_volume_A3": 13.5}, "nearest_atom_to_that_site_now_A": 2.32, "Bi_to_that_A": 2.38, "host_atoms_well_off_their_sites": 1, "over_the_lowest_form_eV": {"r²SCAN": 0.0}}, {"form": "B", "Bi": {"height_A": -0.85, "neighbours_A": {"O": [2.33], "Rh": [2.64, 2.66, 2.79, 2.8, 2.81, 2.82, 2.83, 2.93]}, "next_atom_beyond_those_A": 3.32, "Voronoi_volume_A3": 16.5, "from_the_nearest_Rh_site_A": 0.25, "Bader_charge_e": 0.86, "moment_muB": -0.0}, "emptiest_Rh_site_before_it_was_emptied": {"height_A": -0.97, "neighbours_A": {"O": [2.33], "Al": [2.54], "Rh": [2.61, 2.61, 2.62, 2.62, 2.66, 2.67, 2.71, 2.84, 2.84]}, "next_atom_beyond_those_A": 3.47, "Voronoi_volume_A3": 13.5}, "nearest_atom_to_that_site_now_A": 2.32, "Bi_to_that_A": 2.43, "host_atoms_well_off_their_sites": 1, "over_the_lowest_form_eV": {"r²SCAN": 0.02}}, {"form": "C", "Bi": {"height_A": -0.86, "neighbours_A": {"O": [2.32], "Rh": [2.63, 2.66, 2.76, 2.79, 2.81, 2.84, 2.87, 2.88]}, "next_atom_beyond_those_A": 3.38, "Voronoi_volume_A3": 16.5, "from_the_nearest_Rh_site_A": 0.14, "Bader_charge_e": 0.86, "moment_muB": -0.0}, "emptiest_Rh_site_before_it_was_emptied": {"height_A": -0.97, "neighbours_A": {"O": [2.33], "Al": [2.54], "Rh": [2.61, 2.61, 2.62, 2.62, 2.66, 2.67, 2.71, 2.84, 2.84]}, "next_atom_beyond_those_A": 3.47, "Voronoi_volume_A3": 13.5}, "nearest_atom_to_that_site_now_A": 2.37, "Bi_to_that_A": 2.54, "host_atoms_well_off_their_sites": 1, "over_the_lowest_form_eV": {"r²SCAN": 0.17}}, {"form": "D", "Bi": {"height_A": -0.99, "neighbours_A": {"O": [2.49], "Rh": [2.61, 2.63, 2.67, 2.74, 2.8, 2.86, 2.91, 3.02], "Al": [2.89]}, "next_atom_beyond_those_A": 3.36, "Voronoi_volume_A3": 16.6, "from_the_nearest_Rh_site_A": 0.23, "Bader_charge_e": 0.73, "moment_muB": -0.0}, "emptiest_Rh_site_before_it_was_emptied": {"height_A": -0.97, "neighbours_A": {"O": [2.33], "Al": [2.54], "Rh": [2.61, 2.61, 2.62, 2.62, 2.66, 2.67, 2.71, 2.84, 2.84]}, "next_atom_beyond_those_A": 3.47, "Voronoi_volume_A3": 13.5}, "nearest_atom_to_that_site_now_A": 2.4, "Bi_to_that_A": 2.4, "over_the_lowest_form_eV": {"r²SCAN": 1.05}}, {"form": "E", "Bi": {"height_A": -0.84, "neighbours_A": {"O": [2.31], "Rh": [2.7, 2.72, 2.73, 2.73, 2.75, 2.76, 2.84, 2.87, 2.87]}, "next_atom_beyond_those_A": 3.34, "Voronoi_volume_A3": 15.2, "from_the_nearest_Rh_site_A": 0.15, "moment_muB": -0.0}, "emptiest_Rh_site_before_it_was_emptied": {"height_A": -3.13, "neighbours_A": {"Rh": [2.69, 2.69, 2.69, 2.69, 2.69, 2.69, 2.69, 2.69, 2.69, 2.71, 2.71, 2.71]}, "next_atom_beyond_those_A": 3.71, "Voronoi_volume_A3": 13.8}, "nearest_atom_to_that_site_now_A": 2.59, "Bi_to_that_A": 3.85, "host_atoms_well_off_their_sites": 1, "over_the_lowest_form_eV": {"r²SCAN": 1.47}}], "main_hops": [{"hop": 1, "between_forms": ["B", "D"], "atoms_that_move_A": [["Bi", 2.2], ["Al", 1.22]], "Bi_at_the_top": {"height_A": -0.98, "neighbours_A": {"O": [2.51], "Rh": [2.58, 2.61, 2.65, 2.74, 2.82, 2.93, 2.98, 3.13], "Al": [2.86]}, "next_atom_beyond_those_A": 3.3, "Voronoi_volume_A3": 17.0, "Bader_charge_e": 0.75, "moment_muB": -0.0}, "top_over_its_two_ends_eV": {"r²SCAN": [1.44, 0.41]}, "top_over_the_lowest_form_eV": {"r²SCAN": 1.46}}, {"hop": 2, "between_forms": ["E", "one that isn't listed"], "atoms_that_move_A": [["Rh", 2.59]], "Rh_at_the_top": {"height_A": -1.94, "neighbours_A": {"Rh": [2.48, 2.53, 2.53, 2.55, 2.72, 2.94, 3.02], "Al": [2.78], "Bi": [2.94]}, "next_atom_beyond_those_A": 3.4, "Voronoi_volume_A3": 17.0, "Bader_charge_e": -0.12, "moment_muB": 0.1}, "top_over_the_lowest_form_eV": {"r²SCAN": 2.02}}, {"hop": 3, "between_forms": ["E", "C"], "atoms_that_move_A": [["Rh", 2.6]], "Rh_at_the_top": {"height_A": -1.93, "neighbours_A": {"Rh": [2.48, 2.53, 2.53, 2.56, 2.72, 2.96, 3.01], "Al": [2.79], "Bi": [2.92]}, "next_atom_beyond_those_A": 3.41, "Voronoi_volume_A3": 17.0, "Bader_charge_e": -0.11, "moment_muB": 0.09}, "top_over_its_two_ends_eV": {"r²SCAN": [0.56, 1.87]}, "top_over_the_lowest_form_eV": {"r²SCAN": 2.04}}], "lowest_route_along_[-101]": {"hops_in_a_repeat": 10, "repeat_A": {"[-101]": 4.03, "[1-21]": 2.33}, "highest_hop": 3, "migration_barrier_eV": {"r²SCAN": 2.04, "PBEsol": 2.21, "RPBE": 1.87}}, "lowest_route_along_[1-21]": {"hops_in_a_repeat": 10, "repeat_A": {"[-101]": 4.03, "[1-21]": 2.33}, "highest_hop": 3, "migration_barrier_eV": {"r²SCAN": 2.04, "PBEsol": 2.21, "RPBE": 1.87}}}, {"defect": "Bi as an interstitial, or on a site beside an interstitial Rh atom", "not_calculated": "The learned potential put this defect's forms, and any routes that it found, over 1 eV above another's."}], "no_result": "These searches give no activation energy along the interface, since its energies there include the clean cell's own gain.", "run_times": ["search for forms and paths on the learned potential PET-MAD, 12 runs (107 to 164 atoms): 2 to 2,683 s each on 8 vCPUs (AMD EPYC, Intel Xeon).", "search for forms and paths on the learned potential PET-MAD, 2 runs (163 to 165 atoms): 807 to 6,207 s each on 16 vCPUs (AMD EPYC, Intel Xeon).", "force constants on the learned potential PET-MAD, from which DFT's optimiser starts, 6 runs (163 to 164 atoms): 57 to 221 s each on 8 vCPUs (AMD EPYC, Intel Xeon).", "r²SCAN relaxations of forms, paths and saddles in the DFT code, 7 runs (163 to 164 atoms): 17 to 95 s each on one H100.", "r²SCAN single point, with a search for lower electronic states, in the DFT code, 14 runs (107 to 164 atoms): 39 to 139 s each on one H100.", "PBEsol stresses of the perfect crystal, for its lattice, in the DFT code (1 atoms): 6 s on 16 vCPUs (AMD EPYC).", "PBEsol single point, with a search for lower electronic states, in the DFT code, 9 runs (107 to 164 atoms): 22 to 37 s each on one H100.", "RPBE stresses of the perfect crystal, for its lattice, in the DFT code (1 atoms): 5 s on 16 vCPUs (AMD EPYC).", "RPBE single point, with a search for lower electronic states, in the DFT code, 9 runs (107 to 164 atoms): 24 to 49 s each on one H100.", "r²SCAN single point, with a search for lower electronic states, in the DFT code, 2 runs (108 to 164 atoms): 37 to 96 s each on one H200.", "PBEsol single point, with a search for lower electronic states, in the DFT code (164 atoms): 34 s on one H200.", "RPBE single point, with a search for lower electronic states, in the DFT code (164 atoms): 40 s on one H200.", "r²SCAN relaxations of forms, paths and saddles in the DFT code, 5 runs (107 to 108 atoms): 357 to 738 s each on 8 vCPUs (AMD EPYC 9755)."]}